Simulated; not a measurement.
{"series": "Pairs of an interstitial C with a defect on a site of C in diamond, at the charge -2", "what_changes": "the partner", "about": "These values are gathered from the members' own records, and the series may have further members that aren't given here. A pair of members is compared in the methods that have both. The methods disagree on it if two put it in opposite orders, each by more than any stated margin, and it's otherwise too close to tell if one is within that margin. Signs are counted likewise. A percentage is null where the mean size is within the margin. Agreement between methods doesn't show that they're right.", "quantities": [{"quantity": "the relaxation volume with the Fermi level tied to the valence band's edge, in Å³", "methods_and_checks": ["Plane-wave PAW DFT, from supercells' stresses, with each method on its own lattice. Against measurements, and as a share of their mean size, HSE06 missed the volumes of 12 dopants in Si, Ge, GaAs and diamond by 20% on average, the pressure shifts of 16 levels in Si, Ge, GaAs and InP by 19%, and the traceless dipoles of 6 defects in Si and diamond by 26%, with every clear sign right. Most of those levels' shifts are largely the band's own. No other host was checked, and so no oxide or nitride."], "members": [{"member": "Al on a site of C", "HSE06": 20.4, "DD-r²SCAN": 20.6, "r²SCAN": 21.0}, {"member": "Be on a site of C", "HSE06": 13.6, "r²SCAN": 14.0, "HSEsol": 13.3}, {"member": "Mg on a site of C", "HSE06": 19.5, "DD-r²SCAN": 19.7, "r²SCAN": 20.1}, {"member": "Si on a site of C", "HSE06": 20.3, "DD-r²SCAN": 20.5, "r²SCAN": 20.8}], "agreement": {"margin": 0.7, "all methods": {"on_each_member's_sign": {"agree": 4, "disagree": 0}, "on_each_pair's_order": {"agree": 4, "disagree": 0, "too_close_to_tell": 2}}, "r²SCAN against HSE06": {"on_each_member's_sign": {"agree": 4, "disagree": 0}, "on_each_pair's_order": {"agree": 4, "disagree": 0, "too_close_to_tell": 2}, "mean_difference": 0.525, "mean_absolute_difference_as_percent_of_the_mean_size": 2.8, "mean_absolute_difference_in_changes_between_members_as_percent_of_their_mean_size": 3.3}, "DD-r²SCAN against HSE06": {"on_each_member's_sign": {"agree": 3, "disagree": 0}, "on_each_pair's_order": {"agree": 2, "disagree": 0, "too_close_to_tell": 1}, "mean_difference": 0.2, "mean_absolute_difference_as_percent_of_the_mean_size": 1.0, "mean_absolute_difference_in_changes_between_members_as_percent_of_their_mean_size": null}}}]}